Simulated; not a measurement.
{"property": "energy of a planar fault", "host": "GaP", "host_structure": "zinc-blende", "fault": "antiphase boundary on (1 1 2)", "series": ["The antiphase boundary on (1 1 2) in zinc-blende crystals", "Planar faults in zinc-blende GaP"], "definition": "The energy is the excess over the perfect crystal, for each unit of the fault's area. The two elements change places across the boundary, so that as built like atoms bond, as many of each. The cell's two boundaries aren't equivalent, and the energy is their mean. As it relaxed, its two sides moved 0.3 Å sideways from the ideal structure's.", "method": "r²SCAN, with plane waves and PAW, in a periodic cell of 108 atoms with no vacuum, and two boundaries in its 60 Å. The learned potential PET-MAD relaxed 4 shaken starts, and 4 in cells doubled in the plane. r²SCAN relaxed the ideal structure, the potential's lowest and a shake of the best, with the atoms and the cell's third vector free. No atom was added or removed. The plane waves faded out smoothly about a cutoff of 360 eV, with Gaussian smearing of 0.01 eV, and energies are taken to zero width. It was relaxed on 7×3×1 k-points, and its energy is on 12×5×1. The DFT code's search for lower electronic states ran on each final structure, and included magnetic ones. HSE06, PBEsol and LDA repeated it as single points on r²SCAN's structures, at 300, 300 and 300 eV. The structures were scaled by 0.998 for PBEsol and 0.989 for LDA, which brings the pure host to that functional's own volume. HSE06 took the coarser mesh, and its energies add r²SCAN's change from that to the finer one. There is no spin–orbit coupling, and no vibration or temperature. Neighbours are listed out to 2.88 Å, or to 1.22 times the nearest one's distance if that is more.", "known_errors": "Boundaries of this sort haven't been checked against measurements. Cells half as long again moved 14 faults' energies by 1.2 mJ/m² (0.5%) on average, and at most by 9 (2.5%). A search with about three times the starts changed none of 19 boundaries drawn at random.", "doubts": ["Some of these results are doubtful; see the notes after them."], "fault_energy_mJ_per_m2": {"r2SCAN": 874, "HSE06": 913, "PBEsol": 758, "LDA": 761}, "agreement": "The methods agree on the sign. They span 155, or 19% of their mean size.", "at_the_fault_r2SCAN": {"energy_for_each_cell_of_the_plane_meV": 1986.6, "area_of_that_cell_ang2": 36.4, "on_the_coarser_mesh_mJ_per_m2": 856, "expansion_along_the_normal_ang": 0.026, "nearest_inequivalent_atoms": [{"element": "Ga", "height_ang": -2.8, "neighbours_ang": "1 P at 2.340, 2 P at 2.371, 1 P at 2.447", "bader_charge_e": 0.91, "moment_muB": -0.0}, {"element": "Ga", "height_ang": -2.74, "neighbours_ang": "1 P at 2.337, 1 P at 2.357, 2 P at 2.394", "bader_charge_e": 0.91, "moment_muB": -0.0}, {"element": "P", "height_ang": -1.77, "neighbours_ang": "1 Ga at 2.323, 2 Ga at 2.364, 1 Ga at 2.379", "bader_charge_e": -0.92, "moment_muB": -0.0}, {"element": "Ga", "height_ang": -1.7, "neighbours_ang": "2 P at 2.372, 1 P at 2.379, 1 Ga at 2.425", "bader_charge_e": 0.66, "moment_muB": -0.0}, {"element": "P", "height_ang": -1.6, "neighbours_ang": "1 P at 2.212, 1 Ga at 2.375, 2 Ga at 2.394", "bader_charge_e": -0.63, "moment_muB": -0.0}, {"element": "Ga", "height_ang": -1.6, "neighbours_ang": "1 P at 2.356, 3 P at 2.373", "bader_charge_e": 0.9, "moment_muB": -0.0}, {"element": "Ga", "height_ang": -0.56, "neighbours_ang": "1 P at 2.336, 2 Ga at 2.379, 1 P at 2.384", "bader_charge_e": 0.38, "moment_muB": -0.0}, {"element": "Ga", "height_ang": -0.55, "neighbours_ang": "2 P at 2.364, 1 Ga at 2.425, 1 P at 2.438", "bader_charge_e": 0.63, "moment_muB": -0.0}, {"element": "P", "height_ang": -0.55, "neighbours_ang": "2 P at 2.316, 1 Ga at 2.438, 1 Ga at 2.447", "bader_charge_e": -0.38, "moment_muB": -0.05}, {"element": "P", "height_ang": -0.52, "neighbours_ang": "1 P at 2.212, 2 Ga at 2.372, 1 Ga at 2.384", "bader_charge_e": -0.61, "moment_muB": -0.0}]}, "starts_on_the_coarser_mesh_r2SCAN": [{"start": "the ideal structure", "atoms": 108, "energy_mJ_per_m2": 856, "sideways_move_from_the_ideal_ang": 0.31, "ended": "as the one given"}, {"start": "the potential's lowest", "atoms": 108, "energy_mJ_per_m2": 856, "sideways_move_from_the_ideal_ang": 0.31}, {"start": "a shake of the best", "atoms": 108, "energy_mJ_per_m2": 856, "sideways_move_from_the_ideal_ang": 0.31}], "perfect_crystal_r2SCAN": {"space_group": "F-43m (216)", "unstrained_cell_to_which_the_indices_refer": {"a_ang": 5.452, "b_ang": 5.452, "c_ang": 5.452, "alpha": 90.0, "beta": 90.0, "gamma": 90.0}, "bulk_modulus_at_fixed_shape_and_sites_GPa": 88, "unstrained_gap_eV": 1.85, "atoms": [{"element": "Ga", "neighbours_ang": "4 P at 2.361", "bader_charge_e": 0.92}, {"element": "P", "neighbours_ang": "4 Ga at 2.361", "bader_charge_e": -0.92}]}, "structure_r2SCAN": {"space_group": "P2_1/m (11)", "cell_ang": [[3.855, 0.0, 0.0], [0.0, 9.443, 0.0], [0.0, -0.003, 60.147]], "atoms_ang": ["Ga 1.928 6.141 0.488", "P 1.928 3.781 0.494", "Ga 0.000 2.993 1.620", "P 0.000 0.633 1.587", "Ga 1.928 -0.155 2.710", "P 1.928 6.927 2.700", "Ga 0.000 6.139 3.824", "P 0.000 3.778 3.836", "Ga 1.928 2.990 4.966", "P 1.928 0.630 4.921", "Ga 0.000 -0.157 6.041", "P 0.000 6.924 6.034", "Ga 1.928 6.138 7.158", "P 1.928 3.776 7.189", "Ga 0.000 2.980 8.318", "P 0.000 0.625 8.251", "Ga 1.928 -0.158 9.372", "P 1.928 6.921 9.363", "Ga 0.000 6.148 10.492", "P 0.000 3.780 10.555", "Ga 1.928 2.937 11.649", "P 1.928 0.598 11.583", "Ga 0.000 -0.136 12.755", "P 0.000 6.930 12.679", "Ga 1.928 6.316 13.903", "P 1.928 3.878 13.908", "P 0.000 3.206 15.001", "Ga 0.000 0.768 15.005", "P 1.928 0.154 16.229", "Ga 1.928 7.219 16.153", "P 0.000 6.486 17.325", "Ga 0.000 4.147 17.259", "P 1.928 3.304 18.353", "Ga 1.928 0.936 18.416", "P 0.000 0.162 19.545", "Ga 0.000 7.242 19.536", "P 1.928 6.459 20.657", "Ga 1.928 4.104 20.590", "P 0.000 3.307 21.720", "Ga 0.000 0.946 21.750", "P 1.928 0.159 22.875", "Ga 1.928 7.241 22.867", "P 0.000 6.453 23.987", "Ga 0.000 4.094 23.942", "P 1.928 3.306 25.072", "Ga 1.928 0.945 25.084", "P 0.000 0.157 26.208", "Ga 0.000 7.239 26.198", "P 1.928 6.451 27.321", "Ga 1.928 4.091 27.288", "P 0.000 3.303 28.414", "Ga 0.000 0.942 28.420", "P 1.928 0.154 29.546", "Ga 1.928 7.237 29.534", "P 0.000 6.449 30.659", "Ga 0.000 4.089 30.627", "P 1.928 3.300 31.750", "Ga 1.928 0.940 31.759", "P 0.000 0.151 32.887", "Ga 0.000 7.234 32.873", "P 1.928 6.446 34.000", "Ga 1.928 4.086 33.959", "P 0.000 3.298 35.077", "Ga 0.000 0.937 35.102", "P 1.928 0.148 36.233", "Ga 1.928 7.231 36.217", "P 0.000 6.444 37.345", "Ga 0.000 4.081 37.283", "P 1.928 3.297 38.393", "Ga 1.928 0.940 38.448", "P 0.000 0.145 39.591", "Ga 0.000 7.228 39.566", "P 1.928 6.435 40.695", "Ga 1.928 4.065 40.602", "P 0.000 3.324 41.718", "Ga 0.000 0.988 41.792", "P 1.928 0.132 42.924", "Ga 1.928 7.201 42.923", "P 0.000 6.339 44.005", "Ga 0.000 3.955 43.967", "Ga 1.928 3.126 45.088", "P 1.928 0.742 45.051", "Ga 0.000 -0.120 46.132", "P 0.000 6.949 46.131", "Ga 1.928 6.093 47.263", "P 1.928 3.757 47.337", "Ga 0.000 3.016 48.454", "P 0.000 0.646 48.361", "Ga 1.928 -0.147 49.490", "P 1.928 6.936 49.464", "Ga 0.000 6.141 50.607", "P 0.000 3.784 50.662", "Ga 1.928 3.000 51.772", "P 1.928 0.637 51.710", "Ga 0.000 -0.150 52.839", "P 0.000 6.934 52.822", "Ga 1.928 6.144 53.953", "P 1.928 3.784 53.979", "Ga 0.000 2.995 55.096", "P 0.000 0.635 55.056", "Ga 1.928 -0.153 56.182", "P 1.928 6.930 56.168", "Ga 0.000 6.142 57.296", "P 0.000 3.781 57.306", "Ga 1.928 2.992 58.428", "P 1.928 0.632 58.397", "Ga 0.000 -0.156 59.521", "P 0.000 6.927 59.510"]}, "notes_on_the_results": {"doubts": ["In HSE06 the DFT code warned of gap_may_close. That is a numerical caution on a cell with little or no gap, and not a finding.", "The two unlike boundaries charge each other, so that in r²SCAN an electron's potential energy changes by about 1.9 eV from one to the other. So the energy depends on their spacing, and no band edges are given, as the cell's aren't a lone boundary's."]}, "run_times": ["r²SCAN relaxation of the perfect crystal, in the DFT code (2 atoms): 7 s on 8 vCPUs (AMD EPYC).", "a search of a boundary's structures on the learned potential PET-MAD (108 atoms): 64 s on 16 vCPUs (AMD EPYC).", "r²SCAN relaxation of a fault, with single points of it and of the perfect crystal, in the DFT code (108 atoms): 4,475 s on 16 vCPUs (AMD EPYC).", "HSE06 single points on r²SCAN's structures, in the DFT code (108 atoms): 1,509 s on 32 vCPUs (Intel Xeon).", "PBEsol search for the perfect crystal's volume, in the DFT code (2 atoms): 5 s on 8 vCPUs (AMD EPYC).", "PBEsol single points on r²SCAN's structures, in the DFT code, 2 runs (108 atoms): 168 to 284 s each on 16 vCPUs (AMD EPYC, Intel Xeon).", "LDA search for the perfect crystal's volume, in the DFT code (2 atoms): 5 s on 8 vCPUs (AMD EPYC).", "LDA single points on r²SCAN's structures, in the DFT code, 2 runs (108 atoms): 71 to 696 s each on 16 vCPUs (AMD EPYC, Intel Xeon)."]}